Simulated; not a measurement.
{"title": "P dissolved in Co, between its sites and at its vacancies", "series": ["Light impurities in Co, at vacancies", "Light impurities in Co, between the sites", "P in elemental metals, at vacancies", "P in elemental metals, between the sites"], "method": "Plane-wave PAW DFT in VASP 6.6.1, in a neutral periodic cell of the ideal crystal, of fixed size, with no spin–orbit coupling. The crystal is treated as wholly ferromagnetic, even above its Curie point, and RPBE leads since r²SCAN overstates such metals' magnetism. No other magnetic order was tried. The learned potentials PET-OMat-S 1.0 and PET-MAD-S 1.6 proposed structures and shaped the optimiser's steps, and give none of the values. RPBE relaxed them with quicker settings: a coarse 3×3×2 k-mesh, a smearing of 0.2 eV, a cutoff of 400 eV, and softer PAW datasets, some with fewer semicore shells. Those also gave the guest's force constants, by central differences with the host held still. Its final energies are single points at 500 eV, with the recommended or harder datasets, on a 6×6×5 mesh in the coarse mesh's density (Harris's energy), extrapolated from a smearing of 0.1 eV to none. For those each structure was given any symmetry that it had within 0.1 Å, and stretched to those datasets' lattice, which was relaxed at 800 eV. r²SCAN and PBEsol gave single points at those structures on the coarse mesh, stretched to each one's own lattice, and take RPBE's correction for the mesh and its force constants. Each relaxed its own gases and elements.", "search": "Each potential relaxed the guest from starts all over the crystal and within 2.8 Å of each vacancy, and shook the lowest forms. RPBE screened the unlike low ones by single points, and relaxed the likeliest. A lower form can be missed, and the guest meets no other defect or guest. Twenty random cases were searched again, harder and from another seed but with the same potentials. They gave no lower interstitial, and one trap that was 0.04 eV lower. ", "definitions": "A solution energy is that of putting one guest atom in the crystal, in the lowest form found, and is positive where that costs energy. It's static unless it has the zero-point energies, of the guest and the gas alone. At a vacancy the guest may take the empty site or lie beside it, and the removed atom joins the host. A binding energy is that gained when an interstitial guest meets a vacancy that is already there. A solubility is the guests per host atom in equilibrium with 1 bar of each named gas, for an ideal gas and guests that don't meet. Above about −2 it only says how far the guest's activity must fall for the solution to be dilute, and any compound that the guest forms with the host would cap it. Values at a temperature count the guest's own harmonic vibrations and its equivalent places, but not the host's vibrations, expansion, melting or changes of phase, which can be worth a decade or two. A relaxation volume is the defect's swelling of the crystal at a fixed shape: the rise in the cell's pressure times its volume, over the bulk modulus for an even scaling of the perfect crystal. A free crystal's can differ much where the crystal is anisotropic or its atoms shift under pressure, and a small one even in sign. The strain energy is roughly what the even swelling would release, and hasn't been taken off.", "known_errors": "We found no sound measurement for this sort of guest and host, so these values are unchecked. In tests, a still finer mesh moved solution and binding energies by up to 0.07 eV (6%) in eight cases, harder datasets at 600 eV by up to 0.04 eV (1%) in six, and a self-consistent density moved five solution energies by up to 0.03 eV (1%). Seventeen metals' vacancies were within 3% of a second program's. The fine mesh's own correction can be 0.6 eV (20 to 60%), so the other methods, which borrow it, aren't wholly independent. The cell's size wasn't tested. Relaxation volumes come from the coarse mesh, and were up to 12% off for five interstitials, and probably about 20% for copper's vacancy, though one doubtful test gave 50%.", "host": {"name": "Co", "structure": "hexagonal close-packed", "space_group": "P6_3/mmc (194)", "RPBE lattice constants, Å": [2.516, 2.516, 4.067], "RPBE bulk modulus, under a uniform stretch with no relaxation, GPa": 189, "supercell": "96 sites, about 10 Å or more from their images", "moment, μB per atom": {"RPBE": 1.67, "r²SCAN": 1.8, "PBEsol": 1.56}}, "forms": {"as an interstitial": {"solution energy, eV": {"from P₂ gas": {"static": {"RPBE": 1.16, "r²SCAN": 1.28, "PBEsol": 0.82}, "with zero-point energies": {"RPBE": 1.21, "r²SCAN": 1.33, "PBEsol": 0.87}}, "from PH₃, leaving H₂": {"static": {"RPBE": 1.96, "r²SCAN": 2.26, "PBEsol": 1.89}, "with zero-point energies": {"RPBE": 1.81, "r²SCAN": 2.09, "PBEsol": 1.73}}}, "agreement": "RPBE, r²SCAN and PBEsol put the static solution energy from P₂ gas from 0.82 to 1.28 eV, a spread of 40% of RPBE's value.", "log₁₀ of the solubility in this form": {"under P₂": {"100 °C": {"RPBE": -20.3, "r²SCAN": -22.0, "PBEsol": -15.8}, "400 °C": {"RPBE": -13.1, "r²SCAN": -14.0, "PBEsol": -10.6}, "800 °C": {"RPBE": -9.7, "r²SCAN": -10.3, "PBEsol": -8.1}}, "under PH₃ and H₂": {"100 °C": {"RPBE": -24.5, "r²SCAN": -28.3, "PBEsol": -23.4}, "400 °C": {"RPBE": -13.0, "r²SCAN": -15.1, "PBEsol": -12.4}, "800 °C": {"RPBE": -7.5, "r²SCAN": -8.8, "PBEsol": -7.2}}}, "RPBE's lowest form": {"form": "The guest lies 1.42 Å from the nearest site, which is one of Co.", "guest's nearest atoms' distances, Å": {"Co": [2.03, 2.03, 2.11, 2.11, 2.25, 2.25, 2.46, 2.46]}, "guest's Bader charge, e": -0.29, "guest's Bader volume, Å³": 11.3, "guest's moment, μB": -0.04, "change in the cell's moment, μB": -2.8, "quanta of the guest's vibrations, meV": [41, 46, 61], "relaxation volume, Å³": 17.8, "strain energy of the fixed cell, eV": 0.18, "atoms around the guest (x y z from it, Å)": "Co 0.82 -1.13 -1.47; Co 0.82 1.13 1.47; Co -0.71 1.60 -1.18; Co -0.71 -1.60 1.18; Co -1.84 -0.76 -1.06; Co -1.84 0.76 1.06; Co 1.83 1.34 -0.95; Co 1.83 -1.34 0.95; Co -0.63 -3.00 -1.01; Co -0.63 3.00 1.01; Co 0.66 -0.71 3.11; Co 0.66 0.71 -3.11; Co 3.23 -0.76 -1.03; Co 3.23 0.76 1.03"}}, "at a vacancy": {"lone vacancy's formation energy, eV": {"RPBE": 1.8, "r²SCAN": 1.81, "PBEsol": 2.15}, "solution energy, with the making of the vacancy, eV": {"from P₂ gas": {"static": {"RPBE": -1.17, "r²SCAN": -1.46, "PBEsol": -2.22}, "with zero-point energies": {"RPBE": -1.16, "r²SCAN": -1.45, "PBEsol": -2.21}}, "from PH₃, leaving H₂": {"static": {"RPBE": -0.37, "r²SCAN": -0.49, "PBEsol": -1.15}, "with zero-point energies": {"RPBE": -0.56, "r²SCAN": -0.7, "PBEsol": -1.35}}}, "binding energy, eV": {"static": {"RPBE": 4.12, "r²SCAN": 4.55, "PBEsol": 5.19}, "with zero-point energies": {"RPBE": 4.17, "r²SCAN": 4.59, "PBEsol": 5.23}}, "agreement": "RPBE, r²SCAN and PBEsol put the static binding energy from 4.12 to 5.19 eV, a spread of 26% of RPBE's value.", "log₁₀ of the vacancies per host atom that would trap half of the guests": {"100 °C": {"RPBE": -56.1, "r²SCAN": -61.8, "PBEsol": -70.5}, "400 °C": {"RPBE": -31.2, "r²SCAN": -34.4, "PBEsol": -39.2}, "800 °C": {"RPBE": -19.7, "r²SCAN": -21.7, "PBEsol": -24.7}}, "log₁₀ of the solubility in this form, with vacancies in equilibrium": {"under P₂": {"100 °C": {"RPBE": 11.6, "r²SCAN": 15.5, "PBEsol": 25.7}, "400 °C": {"RPBE": 4.7, "r²SCAN": 6.8, "PBEsol": 12.5}, "800 °C": {"RPBE": 1.5, "r²SCAN": 2.9, "PBEsol": 6.5}}, "under PH₃ and H₂": {"100 °C": {"RPBE": 7.4, "r²SCAN": 9.2, "PBEsol": 18.0}, "400 °C": {"RPBE": 4.8, "r²SCAN": 5.8, "PBEsol": 10.7}, "800 °C": {"RPBE": 3.7, "r²SCAN": 4.4, "PBEsol": 7.4}}}, "in RPBE": {"form": "The guest is on a site of Co, 0.0 Å from its centre.", "guest's nearest atoms' distances, Å": {"Co": [2.5, 2.5, 2.5, 2.5, 2.5, 2.5, 2.51, 2.51, 2.51, 2.51, 2.51, 2.51]}, "guest's Bader charge, e": -0.56, "guest's Bader volume, Å³": 14.0, "guest's moment, μB": -0.01, "change in the cell's moment, μB": -3.2, "quanta of the guest's vibrations, meV": [21, 21, 22], "relaxation volume, Å³": -1.9, "strain energy of the fixed cell, eV": 0.0, "atoms around the guest (x y z from it, Å)": "Co 1.25 -0.72 2.04; Co -1.25 -0.72 2.04; Co 0.00 1.45 2.04; Co 1.25 -0.72 -2.04; Co -1.25 -0.72 -2.04; Co 0.00 1.45 -2.04; Co 2.51 0.01 0.00; Co -2.51 0.01 0.00; Co -1.26 2.17 0.00; Co 1.26 2.17 0.00; Co 1.25 -2.18 0.00; Co -1.25 -2.18 0.00"}}}, "run_times": ["a perfect crystal, relaxed in r²SCAN in VASP, 2 runs (2 atoms): 189 to 415 s each on 32 vCPUs (AMD EPYC).", "a perfect crystal, relaxed in PBEsol in VASP, 2 runs (2 atoms): 140 to 154 s each on 32 vCPUs (AMD EPYC).", "a perfect crystal, relaxed in RPBE in VASP, 3 runs (2 atoms): 172 to 282 s each on 32 vCPUs (AMD EPYC).", "a reference gas, relaxed in r²SCAN in VASP, with its vibrations, 3 runs (2 to 4 atoms): 186 to 377 s each on 16 vCPUs (AMD EPYC).", "a reference gas, relaxed in PBEsol in VASP, with its vibrations, 3 runs (2 to 4 atoms): 65 to 195 s each on 16 vCPUs (AMD EPYC, Intel Xeon).", "a reference gas, relaxed in RPBE in VASP, with its vibrations, 3 runs (2 to 4 atoms): 90 to 153 s each on 16 vCPUs (AMD EPYC).", "single points in RPBE in VASP, with Bader charges by critic2, and RPBE's levels on the fine mesh, 9 runs (95 to 97 atoms): 4,915 to 8,574 s each on 32 vCPUs (AMD EPYC, Intel Xeon).", "a r²SCAN single point in VASP, on the coarse mesh, 9 runs (95 to 97 atoms): 3,938 to 10,710 s each on 16 vCPUs (AMD EPYC, Intel Xeon).", "a PBEsol single point in VASP, on the coarse mesh, 9 runs (95 to 97 atoms): 3,051 to 4,762 s each on 16 vCPUs (AMD EPYC, Intel Xeon).", "a search for forms and paths with the learned potential PET-OMat-S 1.0, which only proposes structures (97 atoms): 296 s on 8 vCPUs (AMD EPYC).", "a search for forms and paths with the learned potential PET-MAD-S 1.6, which only proposes structures (97 atoms): 1,029 s on 8 vCPUs (AMD EPYC).", "the choice of the next runs, with any further paths from the learned potential PET-OMat-S 1.0, 9 runs: 2 to 271 s each on 4 vCPUs (AMD EPYC, Intel Xeon).", "a RPBE single point in VASP, to screen a proposed structure, 17 runs (97 atoms): 1,732 to 3,785 s each on 16 vCPUs (AMD EPYC, Intel Xeon).", "a RPBE relaxation in VASP, with the guest's force constants, 5 runs (96 to 97 atoms): 5,562 to 21,302 s each on 32 vCPUs (AMD EPYC, Intel Xeon).", "a RPBE search for a saddle in VASP, with the guest's force constants and a descent to its ends, 6 runs (97 atoms): 6,721 to 23,037 s each on 32 vCPUs (AMD EPYC, Intel Xeon).", "a RPBE search for a saddle in VASP, from an elastic band, with the guest's force constants and a descent to its ends (97 atoms): 21,677 s on 32 vCPUs (AMD EPYC).", "a search for single sites' forms with the learned potential PET-MAD-S 1.6, which only proposes structures (95 atoms): 180 s on 4 vCPUs (AMD EPYC).", "a search for single sites' forms with the learned potential PET-OMat-S 1.0, which only proposes structures (95 atoms): 127 s on 4 vCPUs (AMD EPYC).", "a RPBE relaxation in VASP (95 atoms): 3,149 s on 32 vCPUs (AMD EPYC).", "a search for the guest's forms at a vacancy with the learned potential PET-OMat-S 1.0, which only proposes structures (96 atoms): 95 s on 8 vCPUs (AMD EPYC).", "a search for the guest's forms at a vacancy with the learned potential PET-MAD-S 1.6, which only proposes structures (96 atoms): 193 s on 8 vCPUs (AMD EPYC)."]}